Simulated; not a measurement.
{"property": "how strain changes a point defect's energies", "host": "3C-SiC", "formula": "SiC", "defect": "Ru on a site of Si", "symbol": "Ru_Si", "method": "Plane-wave PAW DFT, in a supercell of 256 sites with one k-point away from Γ, Gaussian smearing of 0.01 eV and no symmetry, at 0 K and without vibrations, dispersion or spin–orbit coupling. Each charge starts from its own lowest site, structure and spin, which a search of many sites, rebonded shapes and random moves had found in r²SCAN and HSE06, without strain. HSE06 relaxed the atoms to 0.005 eV/Å without strain, and to 0.01 at each strain of the series. DD-r²SCAN and r²SCAN each moved the atoms again, without strain. Each method has its own lattice and elastic constants, and its cutoff's middle is 390 eV in HSE06, 450 eV in DD-r²SCAN and 450 eV in r²SCAN. DD-r²SCAN is a dielectric-dependent global hybrid on r²SCAN, whose 15.3% of exact exchange is the inverse of r²SCAN's optical permittivity. G₀W₀ gives only the slope of the host's gap, on r²SCAN's orbitals and lattice and among 6×6×6 k-points. Each relaxed cell was searched for lower electronic states, with an open shell's net spin held. A strained one starts from the unstrained structure and magnetic order, so another form may come lower under strain. Dipoles come from the stress less the perfect supercell's, averaged over the defect's own symmetry. Charged formation energies have Kumagai and Oba's correction, with r²SCAN's static permittivity and its slope in the strain. Their dipoles take the band edge's own slope, in place of the program's estimated offset.", "known_error": "Against measurements, and as a share of their mean size, HSE06 missed the volumes of 12 dopants in Si, Ge, GaAs and diamond by 20% on average, the pressure shifts of 16 levels in Si, Ge, GaAs and InP by 19%, and the traceless dipoles of 6 defects in Si and diamond by 26%, with every clear sign right. Most of those levels' shifts are largely the band's own. No other host was checked, and so no oxide or nitride.", "definitions": "Strain and stress are positive in tension. The conventional cell's a lies along x and its b in the plane of x and y, and tensors are listed as xx, yy, zz, yz, xz and xy. The elastic dipole is minus the formation energy's slope in the strain, with the atoms' chemical potentials fixed. The relaxation volume is that energy's slope in the pressure, where 1 Å³ is 6.24 meV/GPa. It's the crystal's change of volume at a fixed number of sites. An atom's listed neighbours are only its nearest, and may leave out bonds that are over about a tenth longer. A charged defect's values depend on where its electrons go, and have the Fermi level tied to the valence band's top unless they name the conduction band. Where a strain splits either edge, dipoles and slopes take its mean, while the series takes the highest valence state and the lowest conduction one. Under biaxial strain the crystal is a film on the named plane with a free face, and under uniaxial stress a bar along the named direction with free sides, both by linear elasticity. Slopes are for the printed orientation under each equivalent plane or direction. The series takes at each sign the one that lowers the energy most, as if the defect could turn. Each charge is oriented and turned by itself, so the difference of two charges' printed slopes needn't be a level's.", "notes": [], "host_crystal": {"space_group": "F-43m", "a_b_c_Å": {"HSE06": [4.349, 4.349, 4.349], "DD-r²SCAN": [4.344, 4.344, 4.344], "r²SCAN": [4.357, 4.357, 4.357]}, "volume_per_atom_Å3": {"HSE06": 10.28, "DD-r²SCAN": 10.25, "r²SCAN": 10.34}, "bulk_modulus_GPa": {"HSE06": 232, "DD-r²SCAN": 235, "r²SCAN": 226}, "elastic_constants_in_HSE06_GPa": {"C11": 416, "C12": 140, "C44": 259}, "band_gap_eV": {"HSE06": 2.22, "DD-r²SCAN": 2.6, "r²SCAN": 1.72}, "gap_under_pressure_meV_per_GPa": {"HSE06": -2.6, "DD-r²SCAN": -1.9, "r²SCAN": -2.8, "G₀W₀": -0.7}, "dipole_to_add_per_unit_charge_for_the_conduction_band_in_HSE06_eV": [-0.6, -0.6, -0.6, 0.0, 0.0, 0.0]}, "states": [{"charge": 1, "net_spin_μB": 1, "structure_in_HSE06": {"point_group_within_0.04_Å": "-42m", "in_words": "One Ru has 4 C at 1.95 Å, and lies on a site of Si, which in the perfect crystal has 4 neighbours at a mean 1.88 Å. The largest moments, in μB, are 0.69 on Ru.", "nearest_atoms_Å": ["Ru 0.00 0.00 0.00", "C 1.14 -1.12 -1.12", "C 1.14 1.12 1.12", "C -1.14 1.12 -1.12", "C -1.14 -1.12 1.12"]}, "Bader_charges_and_volumes_in_HSE06": "Ru +0.88 e and 13.4 Å³; the perfect host's C -2.86 e and 16.3 Å³; the perfect host's Si +2.86 e and 4.3 Å³", "elastic_dipole_eV": {"HSE06": [7.4, 5.6, 5.6, 0.0, 0.0, 0.0], "DD-r²SCAN": [7.7, 5.9, 5.9, 0.0, 0.0, 0.0], "r²SCAN": [7.6, 6.0, 6.0, 0.0, 0.0, 0.0]}, "relaxation_volume_Å3": {"HSE06": 4.3, "DD-r²SCAN": 4.4, "r²SCAN": 4.6}, "relaxation_volume_with_the_Fermi_level_at_the_conduction_band_Å3": {"HSE06": 3.9, "DD-r²SCAN": 4.1, "r²SCAN": 4.2}, "slopes_of_the_formation_energy": {"meV_per_%_of_biaxial_strain": {"(0 0 1), (0 1 0)": {"HSE06": -92, "DD-r²SCAN": -98, "r²SCAN": -98}, "(1 0 0)": {"HSE06": -62, "DD-r²SCAN": -68, "r²SCAN": -71}}, "meV_per_%_of_strain_under_uniaxial_stress": {"[1 1 0], [1 -1 0], [1 0 -1], [1 0 1]": {"HSE06": -49, "DD-r²SCAN": -52, "r²SCAN": -52}, "[0 1 1], [0 1 -1]": {"HSE06": -33, "DD-r²SCAN": -36, "r²SCAN": -38}}}}, {"charge": 0, "net_spin_μB": 0, "structure_in_HSE06": {"point_group_within_0.04_Å": "-43m", "in_words": "One Ru has 4 C at 1.98 Å, and lies on a site of Si, which in the perfect crystal has 4 neighbours at a mean 1.88 Å.", "nearest_atoms_Å": ["Ru 0.00 0.00 0.00", "C 1.14 -1.14 -1.14", "C -1.14 1.14 -1.14", "C -1.14 -1.14 1.14", "C 1.14 1.14 1.14"]}, "Bader_charges_and_volumes_in_HSE06": "Ru +0.76 e and 13.7 Å³", "elastic_dipole_eV": {"HSE06": [7.5, 7.5, 7.5, 0.0, 0.0, 0.0], "DD-r²SCAN": [7.8, 7.8, 7.8, 0.0, 0.0, 0.0], "r²SCAN": [7.6, 7.6, 7.6, 0.0, 0.0, 0.0]}, "relaxation_volume_Å3": {"HSE06": 5.2, "DD-r²SCAN": 5.3, "r²SCAN": 5.4}, "slopes_of_the_formation_energy": {"meV_per_%_of_biaxial_strain": {"(0 0 1), (0 1 0), (1 0 0)": {"HSE06": -100, "DD-r²SCAN": -105, "r²SCAN": -103}}, "meV_per_%_of_strain_under_uniaxial_stress": {"[1 1 0], [1 -1 0], [1 0 -1], [0 1 1], [0 1 -1], [1 0 1]": {"HSE06": -53, "DD-r²SCAN": -56, "r²SCAN": -55}}}}], "levels": [{"transition": "(+1/0)", "above_the_valence_band_eV": {"HSE06": 0.8, "DD-r²SCAN": 0.98, "r²SCAN": 0.54}, "growth_of_its_distance_from_the_valence_band_meV_per_GPa": {"HSE06": 6, "DD-r²SCAN": 6, "r²SCAN": 5}, "growth_of_its_distance_from_the_conduction_band_meV_per_GPa": {"HSE06": -8, "DD-r²SCAN": -8, "r²SCAN": -7}}], "agreement_of_the_methods": "Each of the defect's volumes and slopes has 3 methods. Of the 11 that aren't close to zero, they agree on every sign, and their range is a median 8% of the largest size. They agree on the order of the charges' volumes.", "series_in_HSE06": {"hydrostatic_pressure": {"volume_change_%": [-1.5, 0.0, 1.5], "pressure_GPa": [3.59, 0.0, -3.38], "band_gap_eV": [2.214, 2.224, 2.232], "charge_+1": {"change_in_formation_energy_meV": [96, 0, -91], "the_same_at_the_conduction_band_meV": [86, 0, -83], "mean_distance_from_Ru_to_its_4_nearest_C_Å": [1.946, 1.953, 1.961]}, "charge_0": {"change_in_formation_energy_meV": [115, 0, -110], "mean_distance_from_Ru_to_its_4_nearest_C_Å": [1.969, 1.977, 1.984]}, "(+1/0)_above_the_valence_band_eV": [0.818, 0.799, 0.78]}, "biaxial_strain_on_(0 0 1)_unless_another_is_named": {"strain_%": [-2.0, -1.0, 0.0, 1.0, 2.0], "stress_GPa": [-9.89, -4.78, 0.0, 4.47, 8.65], "volume_change_per_unit_strain": 1.33, "band_gap_eV": [2.02, 2.123, 2.224, 2.052, 1.89], "rise_of_the_valence_top_beyond_its_mean_slope_meV": [89, 42, 0, 77, 153], "what_spin–orbit_coupling_would_add_to_that_rise_meV": [-1, -1, 0, -5, -6], "charge_+1": {"plane": ["(1 0 0)", "(1 0 0)", null, "(0 0 1)", "(0 0 1)"], "change_in_formation_energy_meV": [200, 101, 0, -18, -42], "the_same_at_the_conduction_band_meV": [-4, 1, 0, -190, -376], "mean_distance_from_Ru_to_its_4_nearest_C_Å": [1.942, 1.947, 1.953, 1.96, 1.967]}, "charge_0": {"change_in_formation_energy_meV": [195, 99, 0, -100, -200], "mean_distance_from_Ru_to_its_4_nearest_C_Å": [1.964, 1.97, 1.977, 1.984, 1.99]}, "(+1/0)_above_the_valence_band_eV": [0.793, 0.796, 0.799, 0.717, 0.641]}, "uniaxial_stress_along_[1 1 0]_unless_another_is_named": {"strain_%": [-1.0, 0.0, 1.0], "stress_GPa": [-5.02, 0.0, 4.76], "volume_change_per_unit_strain": 0.7, "band_gap_eV": [2.122, 2.224, 2.128], "rise_of_the_valence_top_beyond_its_mean_slope_meV": [70, 0, 40], "what_spin–orbit_coupling_would_add_to_that_rise_meV": [-6, 0, -4], "charge_+1": {"direction": ["[0 1 1]", null, "[1 1 0]"], "change_in_formation_energy_meV": [100, 0, -11], "the_same_at_the_conduction_band_meV": [-2, 0, -106], "mean_distance_from_Ru_to_its_4_nearest_C_Å": [1.95, 1.953, 1.957]}, "charge_0": {"change_in_formation_energy_meV": [51, 0, -54], "mean_distance_from_Ru_to_its_4_nearest_C_Å": [1.973, 1.977, 1.98]}, "(+1/0)_above_the_valence_band_eV": [0.751, 0.799, 0.756]}}, "run_times": ["HSE06 relaxation and search for lower states of the perfect supercell, in the DFT code (256 atoms): 32 s on one H200.", "HSE06 relaxation and search for lower states, in the DFT code, 2 runs (256 atoms): 814 to 4,660 s each on 16 vCPUs (AMD EPYC, AMD EPYC 9755).", "HSE06 relaxations and searches for lower states under strain of the perfect supercell, in the DFT code, 4 runs (256 atoms): 44 to 83 s each on one H200.", "HSE06 relaxations and searches for lower states under strain of the perfect supercell, in the DFT code (256 atoms): 48 s on one H100.", "HSE06 relaxations and searches for lower states under strain, in the DFT code, 2 runs (256 atoms): 12,198 to 13,766 s each on 16 vCPUs (Intel Xeon, Intel Xeon 6975P-C).", "DD-r²SCAN relaxation and search for lower states of the perfect supercell, in the DFT code (256 atoms): 35 s on one H200.", "DD-r²SCAN relaxation and search for lower states, in the DFT code, 2 runs (256 atoms): 70 to 82 s each on one H100.", "r²SCAN relaxation and search for lower states of the perfect supercell, in the DFT code (256 atoms): 128 s on 8 vCPUs (AMD EPYC).", "r²SCAN relaxation and search for lower states, in the DFT code, 2 runs (256 atoms): 322 to 460 s each on 8 vCPUs (Intel Xeon)."]}